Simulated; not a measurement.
{"material": "I4mm BaSrTi₂O₆(110) [perovskite (100)] on Cmcm Sr₃Sn₂O₇(100)", "family": "junctions of semiconductors and insulators", "design": {"substrate": "Sr3Sn2O7", "film": "BaSrTi2O6", "fit": 1}, "method": "One abrupt interface between two stoichiometric slabs in vacuum, at 0 K, with the film strained to the substrate. Indices are on the axes of each space group's standard setting. Each crystal was relaxed beforehand in r²SCAN+rVV10 in VASP. The learned potential PET-MAD ranked its faces and endings, and with D3 chose the arrangement, and but for magnetic metals and some other magnets set the film's thinning and inner displacements and each slab's far face, which DFT holds as they are. r²SCAN+rVV10 in our DFT code (PAW, 480 eV, dipole correction) relaxed up to 6 Å on each side of the interface, and the same atoms of each slab alone, for up to three pairs of endings. The values are those of the pair with the highest work of separation less the cost of its two cuts, which is the potential's less what the bare slabs gain in DFT. Band edges are those of the unstrained bulk crystals in HSE06, plus any spin–orbit shift from r²SCAN in VASP, lined up by the atoms' potentials in each slab's middle, and followed to the interface along any field there.", "check_against_measurements": {"summary": "The valence offsets were compared with published measurements on 103 pairs, whatever face was measured, and the conduction offsets on 40, many of them derived from measured gaps. They were 0.91 and 0.93 eV off (root mean square). Half of the valence offsets were within 0.38 eV, but 19 missed by over 1 eV, and the worst by 3.9 eV. Sorted afterwards, those with a face that is said to be made neutral by a partly filled plane, or with a warning of a field, did no better than predicting no change, and those with a gap of over 6 eV were about 1.2 eV off. The work and the dipole are unchecked. About a fifth of the library was added after this comparison: most of its magnets, ordered alloys and semimetals, every crystal of over 24 atoms, and those with Pr, Nd or a noble gas.", "properties": {"valence offset": {"bar": "missed, with a mean error in a change of 0.92 eV, against a bar of 0.35 and 1.76 for predicting no change", "least_change_taken_as_resolved": "0.95 eV"}, "conduction offset": {"bar": "missed, with a mean error in a change of 0.70 eV, against a bar of 0.35 and 1.42 for predicting no change", "least_change_taken_as_resolved": "0.95 eV"}}}, "known_limit": "Our DFT code often warns that a k-mesh, which is shifted off Γ, lacks the crystal's symmetry. For 107 bulk crystals with that warning, the HSE06 gaps were within 0.1 eV of VASP's. Its effect on the slabs is untested.", "warnings": ["BaSrTi₂O₆ is a small ordered cell, which stands for a crystal whose mixed atoms are usually disordered. Its gap and band edges may differ from a random one's by a few tenths of an eV.", "Nothing tests how far the two crystals would react in time, or whether this interface could be grown. Other faces, endings or oxygen contents can give very different values."], "substrate": {"formula": "Sr3Sn2O7", "space_group": "Cmcm", "lattice_lengths_A": [20.533, 5.791, 5.709], "face": "(100)", "cells_in_the_ending": 1, "outer_planes_before_relaxing": "Sr₂O₂, Sn₂O₂ at 1.9 Å, O₂ at 2.3 Å", "on_the_relaxed_bare_face": "each element's outermost atom lies at a depth of 0.0 Å for O, 0.2 Å for Sr and 2.0 Å for Sn", "hse06_gap_eV": 4.13, "r2scan_rvv10_gap_without_spin_orbit_coupling_eV": 3.16, "spin_orbit_coupling_included": true, "bare_ionisation_energy_eV": 5.35, "bare_electron_affinity_eV": 1.22}, "film": {"formula": "BaSrTi2O6", "space_group": "I4mm", "lattice_lengths_A": [5.577, 5.577, 7.928], "face": "(110)", "cells_in_the_ending": 1, "outer_planes_before_relaxing": "Ti₂O₄, BaSrO₂ at 2.0 Å", "on_the_relaxed_bare_face": "each element's outermost atom lies at a depth of 0.0 Å for O, 0.1 Å for Ti, 1.8 Å for Sr and 1.9 Å for Ba", "note": "The lattice lengths are the unstrained crystal's, and the bare levels the strained film's.", "hse06_gap_eV": 3.31, "r2scan_rvv10_gap_without_spin_orbit_coupling_eV": 2.23, "spin_orbit_coupling_included": true, "bare_ionisation_energy_eV": 7.19, "bare_electron_affinity_eV": 3.88}, "fit": "1 cell of BaSrTi₂O₆(110) on 1 of Sr₃Sn₂O₇(100), with [1-1-1] along [001], in 33.1 Å² and 98 atoms; the film is strained by +3.6% and +2.1% in the plane and −1.5% along its normal", "values": {"valence_offset_eV": 0.4, "conduction_offset_eV": -0.43, "work_of_separation_J_per_m2": 2.95, "shortest_distance_across_A": 1.92, "interface_dipole_eV": 2.24, "alignment": "straddling (type I), with the lower conduction edge in BaSrTi₂O₆ and the higher valence edge in BaSrTi₂O₆"}, "standard_errors": {}, "definitions": {"valence_offset_eV": "The film's valence edge less the substrate's.", "conduction_offset_eV": "The film's conduction edge less the substrate's.", "work_of_separation_J_per_m2": "The energy to part the interface into two relaxed slabs, with the film still strained.", "shortest_distance_across_A": "The shortest distance between an atom of the substrate and one of the film.", "interface_dipole_eV": "How far joining raises the film's levels against the substrate's, from where a common vacuum level puts them."}, "search": ["the learned potential PET-MAD, with D3's dispersion, relaxed 32 placings of 2 pairs of endings, and has a work of separation of 3.04 J/m² for this one", "Sr₃Sn₂O₇ ends, before relaxing and in one cell of its face, in Sr₂O₂, Sn₂O₂ at 1.9 Å, O₂ at 2.3 Å", "BaSrTi₂O₆ ends, before relaxing and in one cell of its face, in Ti₂O₄, BaSrO₂ at 2.0 Å", "BaSrTi₂O₆'s indices are on its ordered cell's axes, and its (110) is the (100) face of its parent perovskite"], "other_endings": ["in the same DFT with BaSrTi₂O₆ ending in BaSrO₂, Ti₂O₄ at 2.0 Å, which ranks 1.35 J/m² behind: valence offset +0.62 eV, conduction offset −0.21 eV, dipole −0.40 eV and work of separation 1.60 J/m², with a bare ionisation energy of 4.34 eV for BaSrTi₂O₆ and O–Sr nearest across (its joined cell's furthest atom, of O, moved 0.28 Å)"], "bonding": "shortest distance across 1.92 Å (Ti–O, the film's atom first); contacts within 1.17 times their covalent radii and 0.7 Å of both atoms' shortest: Ti–O 6.0 per nm² at 1.92 Å, O–Sr 24.2 per nm² at 2.61–2.90 Å", "structure": {"cell_A": [[5.709, 0.0, 0.0], [0.0, 5.791, 0.0], [0.0, 0.0, 51.2]], "symbols": "O O Sr Sr O O Sn Sn O O Sr Sr O O O O Sn Sn O O Sr Sr O O O O Sr Sr O O Sn Sn O O Sr Sr O O O O Sn Sn O O Sr Sr O O Ba Sr O O O Ti Ti O O O Ba Sr O O O Ti Ti O O O Ba Sr O O O Ti Ti O O O Ba Sr O O O Ti Ti O O O Ba Sr O O O Ti Ti O O O", "substrate_atoms": 48, "positions_from_the_learned_potential_A": [[1.44, 1.78, 6.8], [4.27, 4.01, 6.8], [1.43, 4.23, 7.02], [4.27, 1.55, 7.02], [2.85, 5.78, 8.56], [5.7, 0.0, 8.55], [1.43, 1.44, 8.8], [4.28, 4.35, 8.8], [2.86, 2.89, 9.12], [0.01, 2.9, 9.11], [4.28, 1.47, 10.83], [1.43, 4.32, 10.83], [4.28, 4.74, 10.82], [1.42, 1.05, 10.82], [2.85, 2.9, 12.54], [0.0, 2.9, 12.54], [4.28, 4.35, 12.84], [1.43, 1.44, 12.84], [2.85, 0.0, 13.08], [0.0, 0.0, 13.08], [4.28, 1.51, 14.65], [1.43, 4.28, 14.65], [4.28, 4.03, 14.86], [1.43, 1.76, 14.86], [1.43, 4.65, 17.04], [4.28, 1.14, 17.04], [1.43, 1.39, 17.25], [4.28, 4.41, 17.25], [2.85, 2.9, 18.82], [0.0, 2.9, 18.82], [1.43, 4.34, 19.06], [4.28, 1.45, 19.06], [2.85, 0.0, 19.36], [0.0, 0.0, 19.36], [4.34, 4.36, 21.08], [1.49, 1.44, 21.08], [4.22, 1.83, 21.08], [1.37, 3.97, 21.09], [3.04, 5.58, 22.89], [0.19, 0.21, 22.88], [4.25, 1.46, 23.08], [1.4, 4.33, 23.09], [2.61, 2.68, 23.36], [5.47, 3.11, 23.36], [4.11, 4.35, 25.13], [1.25, 1.44, 25.1], [4.34, 1.18, 25.12], [1.46, 4.61, 25.12], [1.29, 1.46, 44.38], [4.07, 4.32, 44.1], [4.24, 1.51, 44.4], [1.53, 4.33, 44.39], [2.81, 2.85, 42.45], [4.08, 1.45, 42.53], [1.23, 4.35, 42.54], [2.82, 0.05, 42.48], [5.68, 2.94, 42.52], [5.67, 5.76, 42.56], [4.16, 4.35, 40.51], [1.25, 1.45, 40.52], [1.4, 4.38, 40.54], [4.36, 1.44, 40.54], [5.71, 5.75, 38.6], [1.22, 4.35, 38.62], [4.07, 1.46, 38.62], [0.01, 2.94, 38.63], [2.87, 0.04, 38.61], [2.85, 2.86, 38.63], [1.3, 1.46, 36.68], [4.11, 4.34, 36.68], [4.27, 1.49, 36.68], [1.47, 4.34, 36.68], [2.85, 2.86, 34.72], [4.07, 1.46, 34.73], [1.22, 4.35, 34.73], [2.87, 0.04, 34.74], [0.01, 2.94, 34.73], [5.7, 5.75, 34.75], [4.16, 4.35, 32.79], [1.26, 1.44, 32.79], [1.41, 4.38, 32.79], [4.32, 1.45, 32.79], [5.7, 5.74, 30.82], [1.21, 4.33, 30.85], [4.06, 1.46, 30.85], [5.7, 2.94, 30.9], [2.86, 0.04, 30.83], [2.83, 2.84, 30.92], [1.29, 1.46, 28.93], [4.09, 4.31, 28.91], [4.27, 1.58, 28.93], [1.48, 4.26, 28.93], [2.87, 2.85, 26.88], [4.05, 1.41, 26.99], [1.19, 4.36, 26.99], [2.85, 0.02, 27.11], [0.0, 2.94, 26.89], [5.64, 5.7, 27.13]], "relaxed_positions_A": [[1.44, 1.78, 6.8], [4.27, 4.01, 6.8], [1.43, 4.23, 7.02], [4.27, 1.55, 7.02], [2.85, 5.78, 8.56], [5.7, 0.0, 8.55], [1.43, 1.44, 8.8], [4.28, 4.35, 8.8], [2.86, 2.89, 9.12], [0.01, 2.9, 9.11], [4.28, 1.47, 10.83], [1.43, 4.32, 10.83], [4.28, 4.74, 10.82], [1.42, 1.05, 10.82], [2.85, 2.9, 12.54], [0.0, 2.9, 12.54], [4.28, 4.35, 12.84], [1.43, 1.44, 12.84], [2.85, 0.0, 13.08], [0.0, 0.0, 13.08], [4.28, 1.51, 14.65], [1.43, 4.28, 14.65], [4.28, 4.03, 14.86], [1.43, 1.76, 14.86], [1.43, 4.65, 17.04], [4.28, 1.14, 17.04], [1.43, 1.39, 17.25], [4.28, 4.41, 17.25], [2.85, 2.9, 18.82], [0.0, 2.9, 18.82], [1.43, 4.34, 19.06], [4.28, 1.45, 19.06], [2.85, 0.0, 19.36], [0.0, 0.0, 19.36], [4.34, 4.36, 21.1], [1.49, 1.44, 21.09], [4.22, 1.82, 21.08], [1.37, 3.97, 21.08], [3.03, 5.59, 22.87], [0.18, 0.21, 22.86], [4.25, 1.46, 23.08], [1.39, 4.33, 23.08], [2.6, 2.67, 23.34], [5.46, 3.12, 23.33], [4.11, 4.35, 25.14], [1.26, 1.44, 25.12], [4.34, 1.18, 25.1], [1.46, 4.61, 25.11], [1.28, 1.46, 44.37], [4.06, 4.31, 44.09], [4.23, 1.5, 44.39], [1.53, 4.33, 44.39], [2.8, 2.85, 42.44], [4.07, 1.45, 42.53], [1.22, 4.35, 42.53], [2.81, 0.05, 42.48], [5.67, 2.94, 42.52], [5.66, 5.75, 42.56], [4.15, 4.35, 40.5], [1.24, 1.45, 40.52], [1.4, 4.38, 40.54], [4.35, 1.44, 40.53], [5.7, 5.75, 38.6], [1.21, 4.35, 38.61], [4.06, 1.45, 38.61], [0.0, 2.94, 38.62], [2.86, 0.04, 38.61], [2.84, 2.86, 38.63], [1.3, 1.45, 36.67], [4.1, 4.33, 36.67], [4.26, 1.49, 36.67], [1.46, 4.34, 36.67], [2.84, 2.86, 34.72], [4.06, 1.45, 34.73], [1.21, 4.35, 34.73], [2.86, 0.04, 34.74], [0.0, 2.94, 34.72], [5.7, 5.75, 34.75], [4.15, 4.35, 32.79], [1.25, 1.44, 32.79], [1.41, 4.38, 32.79], [4.32, 1.44, 32.79], [5.69, 5.74, 30.82], [1.2, 4.33, 30.86], [4.06, 1.46, 30.86], [5.7, 2.94, 30.89], [2.85, 0.04, 30.82], [2.82, 2.84, 30.91], [1.29, 1.46, 28.93], [4.08, 4.31, 28.92], [4.26, 1.57, 28.92], [1.47, 4.26, 28.92], [2.86, 2.84, 26.87], [4.06, 1.42, 26.99], [1.19, 4.36, 26.99], [2.84, 0.02, 27.09], [-0.0, 2.93, 26.88], [5.64, 5.7, 27.11]], "largest_force_eV_per_A": 0.069}, "notes_on_the_results": {"warnings": ["In the slab of BaSrTi₂O₆, the elements' potentials have shifted from the bulk's by amounts that differ by 0.46 eV, and their mean places its edges."]}, "run_times": ["structure search with the learned potential PET-MAD and D3 (98 atoms): 237 s on 16 vCPUs (AMD EPYC).", "r²SCAN+rVV10 potentials and edges of a bulk crystal in our DFT code, 2 runs (10 to 24 atoms): 10 to 11 s each on 16 vCPUs (AMD EPYC).", "HSE06 band edges of a bulk crystal in our DFT code (24 atoms): 8 s on 60 vCPUs (AMD EPYC).", "HSE06 band edges of a bulk crystal in our DFT code (10 atoms): 11 s on 16 vCPUs (AMD EPYC).", "r²SCAN+rVV10 relaxation of a slab in our DFT code, 5 runs (48 to 98 atoms): 23 to 497 s each on 16 vCPUs (AMD EPYC, Intel Xeon).", "r²SCAN+rVV10 single point of a slab in our DFT code, 5 runs (48 to 98 atoms): 16 to 118 s each on 16 vCPUs (AMD EPYC, Intel Xeon)."]}